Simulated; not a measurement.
{"series": "Adsorption of the compounds MF6 on hydroxylated wurtzite ZnO(0001), with 5.6 bridging OH per nm²", "what_changes": "the central atom M", "about": "These values are gathered from the members' own records, and the series may have further members that aren't given here. A pair of members is compared in the methods that have both. The methods disagree on it if two put it in opposite orders, each by more than any stated margin, and it's otherwise too close to tell if one is within that margin. Signs are counted likewise. A percentage is null where the mean size is within the margin. Agreement between methods doesn't show that they're right.", "quantities": [{"quantity": "adsorption energy, in eV", "methods_and_checks": ["Plane-wave PAW DFT, with one adsorbate in a periodic slab's cell. A learned potential proposed the poses, r²SCAN+rVV10 relaxed the best, and the other functionals took its lowest structure, which they relaxed again on metals and left as it was elsewhere, so another form may be lower in them. Each value is for the lowest structure found in which the adsorbate stays whole, counted from the clean slab and the free adsorbate, and is negative for binding. A member that reacted in every start, or in effect in its lowest structure, is missing. Reactions weren't searched for and no barrier was calculated, so a member with no remark on a lower product may be only metastable too. Members can also differ in their cell, as each one's coverage shows, and unlike surfaces in their slab's thickness and in how fully they're ended."], "members": [{"member": "SF6", "note": "0.9 per nm²; no bond to the surface; its class is unchecked against measurements", "r²SCAN+rVV10": -0.35, "rev-vdW-DF2": -0.21, "RPBE-D3": -0.25, "HSE06-D3": -0.28, "ωB97M-V": -0.31}, {"member": "MoF6", "note": "0.9 per nm²; Mo bonded to the surface's O at 1.71 Å, hydrogen-bonded, with 1 Mo–F bond much stretched, with 5 Zn–O and 1 O–H bonds of the slab opened; its class is unchecked against measurements; its own record has a doubt", "r²SCAN+rVV10": -3.2, "rev-vdW-DF2": -2.65, "RPBE-D3": -2.69, "HSE06-D3": -3.25, "ωB97M-V": -3.33}, {"member": "WF6", "note": "0.9 per nm²; W bonded to the surface's O at 1.76 Å, hydrogen-bonded, with 5 Zn–O and 1 O–H bonds of the slab opened; its class is unchecked against measurements", "r²SCAN+rVV10": -3.14, "rev-vdW-DF2": -2.66, "RPBE-D3": -2.56, "HSE06-D3": -3.28, "ωB97M-V": -3.18}], "agreement": {"margin": 0.05, "all methods": {"on_each_member's_sign": {"agree": 3, "disagree": 0}, "on_each_pair's_order": {"agree": 2, "disagree": 0, "too_close_to_tell": 1}}, "rev-vdW-DF2 against r²SCAN+rVV10": {"on_each_member's_sign": {"agree": 3, "disagree": 0}, "on_each_pair's_order": {"agree": 2, "disagree": 0, "too_close_to_tell": 1}, "mean_difference": 0.39, "mean_absolute_difference_as_percent_of_the_mean_size": 17.5, "mean_absolute_difference_in_changes_between_members_as_percent_of_their_mean_size": 14.4}, "RPBE-D3 against r²SCAN+rVV10": {"on_each_member's_sign": {"agree": 3, "disagree": 0}, "on_each_pair's_order": {"agree": 3, "disagree": 0}, "mean_difference": 0.397, "mean_absolute_difference_as_percent_of_the_mean_size": 17.8, "mean_absolute_difference_in_changes_between_members_as_percent_of_their_mean_size": 16.8}, "HSE06-D3 against r²SCAN+rVV10": {"on_each_member's_sign": {"agree": 3, "disagree": 0}, "on_each_pair's_order": {"agree": 2, "disagree": 0, "too_close_to_tell": 1}, "mean_difference": -0.04, "mean_absolute_difference_as_percent_of_the_mean_size": 3.9, "mean_absolute_difference_in_changes_between_members_as_percent_of_their_mean_size": 7.4}, "ωB97M-V against r²SCAN+rVV10": {"on_each_member's_sign": {"agree": 3, "disagree": 0}, "on_each_pair's_order": {"agree": 3, "disagree": 0}, "mean_difference": -0.0433, "mean_absolute_difference_as_percent_of_the_mean_size": 3.1, "mean_absolute_difference_in_changes_between_members_as_percent_of_their_mean_size": 6.0}}}]}